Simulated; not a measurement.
{"material": "Fm-3m CaSe(100) on F-43m DyNiSb(100)", "family": "junctions of semiconductors and insulators", "design": {"substrate": "DyNiSb", "film": "CaSe", "fit": 1}, "method": "One abrupt interface between two stoichiometric slabs in vacuum, at 0 K, with the film strained to the substrate. Indices are on the axes of each space group's standard setting. Each crystal was relaxed beforehand in r²SCAN+rVV10 in VASP. The learned potential PET-MAD ranked its faces and endings, and with D3 chose the arrangement, and but for magnetic metals and some other magnets set the film's thinning and inner displacements and each slab's far face, which DFT holds as they are. r²SCAN+rVV10 in our DFT code (PAW, 480 eV, dipole correction) relaxed up to 6 Å on each side of the interface, and the same atoms of each slab alone, for up to three pairs of endings. The values are those of the pair with the highest work of separation less the cost of its two cuts, which is the potential's less what the bare slabs gain in DFT. Band edges are those of the unstrained bulk crystals in HSE06, plus any spin–orbit shift from r²SCAN in VASP, lined up by the atoms' potentials in each slab's middle, and followed to the interface along any field there.", "check_against_measurements": {"summary": "The valence offsets were compared with published measurements on 103 pairs, whatever face was measured, and the conduction offsets on 40, many of them derived from measured gaps. They were 0.91 and 0.93 eV off (root mean square). Half of the valence offsets were within 0.38 eV, but 19 missed by over 1 eV, and the worst by 3.9 eV. Sorted afterwards, those with a face that is said to be made neutral by a partly filled plane, or with a warning of a field, did no better than predicting no change, and those with a gap of over 6 eV were about 1.2 eV off. The work and the dipole are unchecked. About a fifth of the library was added after this comparison: most of its magnets, ordered alloys and semimetals, every crystal of over 24 atoms, and those with Pr, Nd or a noble gas.", "properties": {"valence offset": {"bar": "missed, with a mean error in a change of 0.92 eV, against a bar of 0.35 and 1.76 for predicting no change", "least_change_taken_as_resolved": "0.95 eV"}, "conduction offset": {"bar": "missed, with a mean error in a change of 0.70 eV, against a bar of 0.35 and 1.42 for predicting no change", "least_change_taken_as_resolved": "0.95 eV"}}}, "known_limit": "Where our DFT code holds a lanthanide's 4f shell in the core, it uses pslibrary's PAW files with an added f projector. That projector was set by agreement with VASP, so a repeat in VASP isn't wholly independent. Our DFT code often warns that a k-mesh, which is shifted off Γ, lacks the crystal's symmetry. For 107 bulk crystals with that warning, the HSE06 gaps were within 0.1 eV of VASP's. Its effect on the slabs is untested.", "warnings": ["The 4f electrons of Dy are held in the core, as for a trivalent atom, by pslibrary's PAW files with an added f projector that was set by agreement with VASP.", "Nothing tests how far the two crystals would react in time, or whether this interface could be grown. Other faces, endings or oxygen contents can give very different values."], "caution": "Some of these results are doubtful; see the notes after them.", "substrate": {"formula": "DyNiSb", "space_group": "F-43m", "lattice_lengths_A": [6.294, 6.294, 6.294], "face": "(100)", "cells_in_the_ending": 2, "outer_planes_before_relaxing": "Ni, Dy₂Sb₂ at 1.6 Å", "on_the_relaxed_bare_face": "each element's outermost atom lies at a depth of 0.0 Å for Ni, 1.1 Å for Sb and 1.1 Å for Dy", "hse06_gap_eV": 0.43, "r2scan_rvv10_gap_without_spin_orbit_coupling_eV": 0.41, "spin_orbit_coupling_included": true, "bare_ionisation_energy_eV": 3.89, "bare_electron_affinity_eV": 3.45}, "film": {"formula": "CaSe", "space_group": "Fm-3m", "lattice_lengths_A": [5.92, 5.92, 5.92], "face": "(100)", "cells_in_the_ending": 1, "outer_planes_before_relaxing": "CaSe, CaSe at 3.0 Å", "on_the_relaxed_bare_face": "each element's outermost atom lies at a depth of 0.0 Å for Se and 0.1 Å for Ca", "note": "The lattice lengths are the unstrained crystal's, and the bare levels the strained film's.", "hse06_gap_eV": 2.85, "r2scan_rvv10_gap_without_spin_orbit_coupling_eV": 2.46, "spin_orbit_coupling_included": true, "bare_ionisation_energy_eV": 4.89, "bare_electron_affinity_eV": 2.05}, "fit": "5 cells of CaSe(100) on 4 of DyNiSb(100), with [031] along [01-1], in 79.2 Å² and 154 atoms; the film is strained by −4.9% and −4.9% in the plane and +1.4% along its normal", "values": {"valence_offset_eV": -2.04, "conduction_offset_eV": 0.38, "work_of_separation_J_per_m2": 0.89, "shortest_distance_across_A": 2.55, "interface_dipole_eV": -1.03, "alignment": "straddling (type I), with the lower conduction edge in DyNiSb and the higher valence edge in DyNiSb"}, "standard_errors": {}, "definitions": {"valence_offset_eV": "The film's valence edge less the substrate's.", "conduction_offset_eV": "The film's conduction edge less the substrate's.", "work_of_separation_J_per_m2": "The energy to part the interface into two relaxed slabs, with the film still strained.", "shortest_distance_across_A": "The shortest distance between an atom of the substrate and one of the film.", "interface_dipole_eV": "How far joining raises the film's levels against the substrate's, from where a common vacuum level puts them."}, "search": ["the learned potential PET-MAD, with D3's dispersion, relaxed 32 placings, and has a work of separation of 0.96 J/m² for this one", "DyNiSb(100) is made neutral by a partly filled outer plane, and ends, before relaxing and in 2 cells of its face, in Ni, Dy₂Sb₂ at 1.6 Å", "CaSe ends, before relaxing and in one cell of its face, in CaSe, CaSe at 3.0 Å", "the potential has no spin, and was given Y in place of Dy"], "other_endings": [], "bonding": "shortest distance across 2.55 Å (Se–Ni, the film's atom first); contacts within 1.17 times their covalent radii and 0.7 Å of both atoms' shortest: Se–Ni 5.0 per nm² at 2.55–2.63 Å, Ca–Ni 5.0 per nm² at 2.86–2.91 Å, Se–Dy 2.5 per nm² at 3.19 Å, Ca–Sb 2.5 per nm² at 3.49 Å, Ca–Dy 2.5 per nm² at 3.81 Å", "structure": {"cell_A": [[0.0, 8.901, 0.0], [-8.901, 0.0, 0.0], [0.0, 0.0, 56.0]], "symbols": "Ni Dy Sb Dy Sb Ni Ni Dy Sb Dy Sb Ni Ni Dy Sb Dy Sb Ni Ni Dy Sb Dy Sb Ni Ni Dy Sb Dy Sb Ni Ni Dy Sb Dy Sb Ni Ni Dy Sb Dy Sb Ni Ni Dy Sb Dy Sb Ni Ni Dy Sb Dy Sb Ni Ni Dy Sb Dy Sb Ni Ni Dy Sb Dy Sb Ni Ni Dy Sb Dy Sb Ni Ni Dy Sb Dy Sb Ni Ni Dy Sb Dy Sb Ni Ca Se Ca Se Ca Se Ca Se Ca Se Ca Se Ca Se Ca Se Ca Se Ca Se Ca Se Ca Se Ca Se Ca Se Ca Se Ca Se Ca Se Ca Se Ca Se Ca Se Ca Se Ca Se Ca Se Ca Se Ca Se Ca Se Ca Se Ca Se Ca Se Ca Se Ca Se Ca Se Ca Se Ca Se Ca Se", "substrate_atoms": 84, "positions_from_the_learned_potential_A": [[-2.22, 4.45, 7.23], [-4.54, 4.45, 8.42], [-2.23, 2.24, 8.38], [-8.82, 4.45, 8.42], [-6.68, 2.22, 8.38], [-8.9, 6.68, 10.0], [-0.0, 2.23, 10.0], [-6.68, 2.22, 11.56], [-8.89, 4.45, 11.56], [-6.68, 6.68, 11.56], [-0.01, 0.0, 11.56], [-2.23, 4.45, 13.14], [-6.68, 4.45, 13.14], [-4.45, 4.45, 14.71], [-6.68, 6.68, 14.71], [0.0, 4.45, 14.71], [-6.68, 2.23, 14.71], [0.0, 6.68, 16.28], [0.0, 2.23, 16.28], [-2.23, 6.68, 17.86], [0.0, 4.45, 17.86], [-2.23, 2.23, 17.86], [0.0, 0.0, 17.86], [-2.23, 4.45, 19.43], [-6.68, 4.45, 19.43], [-4.45, 4.45, 21.0], [-6.68, 6.68, 21.0], [0.0, 4.45, 21.0], [-6.68, 2.23, 21.0], [-8.9, 6.68, 22.58], [-8.9, 2.23, 22.58], [-2.23, 6.66, 24.14], [-0.0, 4.46, 24.16], [-2.22, 2.22, 24.14], [-0.0, 8.89, 24.16], [-2.24, 4.45, 25.73], [-6.68, 4.47, 25.73], [-8.87, 8.79, 27.33], [-2.15, 2.18, 27.27], [-0.03, 4.56, 27.33], [-6.75, 2.27, 27.27], [-0.0, 2.24, 28.73], [-6.67, 0.0, 7.23], [-0.09, 0.0, 8.42], [-6.68, 6.69, 8.38], [-4.37, 0.0, 8.42], [-2.23, 6.67, 8.38], [-4.45, 2.23, 10.0], [-4.45, 6.68, 10.0], [-2.23, 6.67, 11.56], [-4.44, 8.9, 11.56], [-2.23, 2.23, 11.56], [-4.46, 4.45, 11.56], [-6.68, 0.0, 13.14], [-2.23, 0.0, 13.14], [0.0, 0.0, 14.71], [-2.23, 2.23, 14.71], [-4.45, 0.0, 14.71], [-2.23, 6.68, 14.71], [-4.45, 2.23, 16.28], [-4.45, 6.68, 16.28], [-6.68, 2.23, 17.86], [-4.45, 0.0, 17.86], [-6.68, 6.68, 17.86], [-4.45, 4.45, 17.86], [-6.68, 0.0, 19.43], [-2.23, 0.0, 19.43], [0.0, 0.0, 21.0], [-2.23, 2.23, 21.0], [-4.45, 0.0, 21.0], [-2.23, 6.68, 21.0], [-4.45, 2.23, 22.58], [-4.45, 6.68, 22.58], [-6.69, 2.23, 24.14], [-4.45, 0.01, 24.16], [-6.67, 6.69, 24.14], [-4.46, 4.44, 24.16], [-6.66, 0.01, 25.73], [-2.22, 8.88, 25.73], [-4.47, 4.32, 27.31], [-6.59, 6.72, 27.29], [-4.43, 0.13, 27.3], [-2.32, 6.63, 27.29], [-4.45, 6.68, 28.88], [-7.11, 3.13, 48.63], [-4.44, 2.24, 48.77], [-4.45, 2.24, 45.73], [-7.12, 3.13, 45.69], [-7.12, 3.13, 42.71], [-4.45, 2.24, 42.71], [-4.45, 2.24, 39.71], [-7.12, 3.13, 39.71], [-7.12, 3.13, 36.71], [-4.45, 2.24, 36.71], [-4.45, 2.24, 33.76], [-7.12, 3.11, 33.66], [-7.01, 3.13, 30.7], [-4.45, 2.23, 30.76], [-3.55, 4.91, 48.63], [-0.88, 4.02, 48.77], [-0.89, 4.02, 45.73], [-3.56, 4.91, 45.69], [-3.56, 4.91, 42.71], [-0.89, 4.02, 42.71], [-0.89, 4.02, 39.71], [-3.56, 4.91, 39.71], [-3.56, 4.91, 36.71], [-0.89, 4.02, 36.71], [-0.85, 4.01, 33.78], [-3.52, 4.9, 33.76], [-3.41, 4.85, 30.92], [-0.76, 3.98, 30.34], [-5.33, 8.47, 48.63], [-2.66, 7.58, 48.77], [-2.67, 7.58, 45.73], [-5.34, 8.47, 45.69], [-5.34, 8.47, 42.71], [-2.67, 7.58, 42.71], [-2.67, 7.58, 39.71], [-5.34, 8.47, 39.71], [-5.34, 8.47, 36.71], [-2.67, 7.58, 36.71], [-2.69, 7.59, 33.72], [-5.38, 8.47, 33.76], [-5.48, 8.52, 30.93], [-2.83, 7.58, 30.65], [-1.77, 1.35, 48.63], [-8.0, 0.46, 48.77], [-8.01, 0.46, 45.73], [-1.78, 1.35, 45.69], [-1.78, 1.35, 42.71], [-8.01, 0.46, 42.71], [-8.01, 0.46, 39.71], [-1.78, 1.35, 39.71], [-1.78, 1.35, 36.71], [-8.01, 0.46, 36.71], [-8.05, 0.45, 33.76], [-1.78, 1.36, 33.66], [-1.88, 1.33, 30.71], [-8.14, 0.47, 30.35], [-8.9, 6.69, 48.63], [-6.22, 5.8, 48.77], [-6.23, 5.8, 45.73], [-8.9, 6.69, 45.69], [-8.9, 6.69, 42.71], [-6.23, 5.8, 42.71], [-6.23, 5.8, 39.71], [-8.9, 6.69, 39.71], [-8.9, 6.69, 36.71], [-6.23, 5.8, 36.71], [-6.21, 5.78, 33.72], [-8.9, 6.68, 33.55], [-8.9, 6.68, 30.55], [-6.06, 5.78, 30.66]], "relaxed_positions_A": [[-2.22, 4.45, 7.23], [-4.54, 4.45, 8.42], [-2.23, 2.24, 8.38], [-8.82, 4.45, 8.42], [-6.68, 2.22, 8.38], [-8.9, 6.68, 10.0], [-0.0, 2.23, 10.0], [-6.68, 2.22, 11.56], [-8.89, 4.45, 11.56], [-6.68, 6.68, 11.56], [-0.01, 0.0, 11.56], [-2.23, 4.45, 13.14], [-6.68, 4.45, 13.14], [-4.45, 4.45, 14.71], [-6.68, 6.68, 14.71], [0.0, 4.45, 14.71], [-6.68, 2.23, 14.71], [0.0, 6.68, 16.28], [0.0, 2.23, 16.28], [-2.23, 6.68, 17.86], [0.0, 4.45, 17.86], [-2.23, 2.23, 17.86], [0.0, 0.0, 17.86], [-2.23, 4.45, 19.43], [-6.68, 4.45, 19.43], [-4.45, 4.45, 21.0], [-6.68, 6.68, 21.0], [0.0, 4.45, 21.0], [-6.68, 2.23, 21.0], [-8.9, 6.68, 22.58], [-8.9, 2.23, 22.58], [-2.23, 6.67, 24.14], [-0.0, 4.46, 24.16], [-2.21, 2.22, 24.14], [0.0, 8.89, 24.16], [-2.24, 4.45, 25.71], [-6.68, 4.48, 25.72], [-8.88, 8.82, 27.32], [-2.16, 2.19, 27.26], [-0.02, 4.54, 27.32], [-6.74, 2.26, 27.26], [0.0, 2.23, 28.68], [-6.67, 0.0, 7.23], [-0.09, 0.0, 8.42], [-6.68, 6.69, 8.38], [-4.37, 0.0, 8.42], [-2.23, 6.67, 8.38], [-4.45, 2.23, 10.0], [-4.45, 6.68, 10.0], [-2.23, 6.67, 11.56], [-4.44, 8.9, 11.56], [-2.23, 2.23, 11.56], [-4.46, 4.45, 11.56], [-6.68, 0.0, 13.14], [-2.23, 0.0, 13.14], [0.0, 0.0, 14.71], [-2.23, 2.23, 14.71], [-4.45, 0.0, 14.71], [-2.23, 6.68, 14.71], [-4.45, 2.23, 16.28], [-4.45, 6.68, 16.28], [-6.68, 2.23, 17.86], [-4.45, 0.0, 17.86], [-6.68, 6.68, 17.86], [-4.45, 4.45, 17.86], [-6.68, 0.0, 19.43], [-2.23, 0.0, 19.43], [0.0, 0.0, 21.0], [-2.23, 2.23, 21.0], [-4.45, 0.0, 21.0], [-2.23, 6.68, 21.0], [-4.45, 2.23, 22.58], [-4.45, 6.68, 22.58], [-6.69, 2.24, 24.14], [-4.45, 0.01, 24.16], [-6.67, 6.68, 24.14], [-4.45, 4.44, 24.16], [-6.66, 0.01, 25.71], [-2.22, 8.88, 25.72], [-4.47, 4.33, 27.3], [-6.61, 6.73, 27.3], [-4.43, 0.12, 27.29], [-2.29, 6.62, 27.3], [-4.45, 6.68, 28.81], [-7.11, 3.12, 48.57], [-4.44, 2.23, 48.71], [-4.45, 2.23, 45.68], [-7.12, 3.12, 45.63], [-7.12, 3.12, 42.66], [-4.45, 2.23, 42.66], [-4.45, 2.23, 39.66], [-7.12, 3.12, 39.66], [-7.12, 3.12, 36.65], [-4.45, 2.23, 36.65], [-4.45, 2.23, 33.68], [-7.12, 3.1, 33.65], [-7.02, 3.12, 30.63], [-4.45, 2.23, 30.72], [-3.55, 4.9, 48.57], [-0.88, 4.01, 48.71], [-0.89, 4.01, 45.68], [-3.56, 4.9, 45.63], [-3.56, 4.9, 42.66], [-0.89, 4.01, 42.66], [-0.89, 4.01, 39.66], [-3.56, 4.9, 39.66], [-3.56, 4.9, 36.65], [-0.89, 4.01, 36.65], [-0.85, 4.01, 33.64], [-3.52, 4.9, 33.72], [-3.42, 4.87, 30.84], [-0.76, 3.98, 30.37], [-5.33, 8.46, 48.57], [-2.66, 7.57, 48.71], [-2.67, 7.57, 45.68], [-5.34, 8.46, 45.63], [-5.34, 8.46, 42.66], [-2.67, 7.57, 42.66], [-2.67, 7.57, 39.66], [-5.34, 8.46, 39.66], [-5.34, 8.46, 36.65], [-2.67, 7.57, 36.65], [-2.68, 7.59, 33.64], [-5.38, 8.46, 33.72], [-5.47, 8.49, 30.84], [-2.81, 7.6, 30.65], [-1.77, 1.34, 48.57], [-8.0, 0.45, 48.71], [-8.01, 0.45, 45.68], [-1.78, 1.34, 45.63], [-1.78, 1.34, 42.66], [-8.01, 0.45, 42.66], [-8.01, 0.45, 39.66], [-1.78, 1.34, 39.66], [-1.78, 1.34, 36.65], [-8.01, 0.45, 36.65], [-8.05, 0.45, 33.64], [-1.78, 1.36, 33.65], [-1.88, 1.34, 30.64], [-8.14, 0.47, 30.37], [-8.89, 6.68, 48.57], [-6.22, 5.79, 48.71], [-6.23, 5.79, 45.68], [-8.9, 6.68, 45.63], [-8.9, 6.68, 42.66], [-6.23, 5.79, 42.66], [-6.23, 5.79, 39.66], [-8.9, 6.68, 39.66], [-8.9, 6.68, 36.65], [-6.23, 5.79, 36.65], [-6.22, 5.77, 33.64], [-8.9, 6.68, 33.53], [-8.9, 6.68, 30.47], [-6.09, 5.76, 30.65]], "largest_force_eV_per_A": 0.034}, "notes_on_the_results": {"warnings": ["DyNiSb's bare levels, and so the dipole, are those of its partly filled plane, and may be far from a real surface's. So may the line-up, where the crystals hardly bond.", "In the slab of CaSe, the elements' potentials have shifted from the bulk's by amounts that differ by 0.46 eV, and their mean places its edges."]}, "run_times": ["structure search with the learned potential PET-MAD and D3 (154 atoms): 124 s on 16 vCPUs (AMD EPYC).", "r²SCAN+rVV10 potentials and edges of a bulk crystal in our DFT code, 2 runs (2 to 3 atoms): 6 to 9 s each on 16 vCPUs (AMD EPYC).", "HSE06 band edges of a bulk crystal in our DFT code (3 atoms): 20 s on 16 vCPUs (AMD EPYC).", "HSE06 band edges of a bulk crystal in our DFT code (2 atoms): 5 s on 16 vCPUs (AMD EPYC).", "r²SCAN+rVV10 relaxation of a slab in our DFT code, 3 runs (70 to 154 atoms): 66 to 511 s each on 16 vCPUs (AMD EPYC).", "r²SCAN+rVV10 single point of a slab in our DFT code (154 atoms): 1,274 s on 60 vCPUs (Intel Xeon).", "r²SCAN+rVV10 single point of a slab in our DFT code, 2 runs (70 to 84 atoms): 118 to 176 s each on 16 vCPUs (AMD EPYC, Intel Xeon)."]}